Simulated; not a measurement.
{"formula": "Ra2YbPuO6", "space_group": "Fm-3m", "property": "a calculation that gave no result", "of": {"calculation": "relaxation and ground state"}, "method": {"name": "r²SCAN", "program": "dft"}, "structure": {"left_out_as_possibly_compressed": true, "relaxed_in": null, "starting_structure": "a guess, made by putting other elements into another crystal's structure, with its cell estimated from like compounds, by learned potentials and a fit to DFT's volumes"}, "notes_on_the_results": {"notes": ["The structure did not settle into a minimum."]}, "run_times": {"relaxation_and_ground_state": ["r²SCAN single point, 2 runs (10 atoms, 4×4×4 k-mesh, spin-polarised): 1.9 to 2.0 min each on 4 vCPUs (Intel Xeon).", "r²SCAN relaxation, with its SCF unconverged (10 atoms, 6×6×6 k-mesh, spin-polarised): 33 s on 16 vCPUs (Intel Xeon).", "r²SCAN relaxation, unconverged (10 atoms, 6×6×6 k-mesh, spin-polarised, 24 steps): 7.5 min on 16 vCPUs (Intel Xeon).", "Together these used 2.4 vCPU-hours."]}}